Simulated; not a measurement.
{"material": "P-3m1 SiTe₂(10-10) on I-42d ZnSiAs₂(110)", "family": "metals on semiconductors and insulators", "design": {"substrate": "ZnSiAs2", "film": "SiTe2", "fit": 1}, "method": "One abrupt interface between two stoichiometric slabs in vacuum, at 0 K, with the film strained to the substrate. Indices are on the axes of each space group's standard setting. Each crystal was relaxed beforehand in r²SCAN+rVV10 in VASP. The learned potential PET-MAD ranked its faces and endings, and with D3 chose the arrangement, and but for magnetic metals and some other magnets set the film's thinning and inner displacements and each slab's far face, which DFT holds as they are. r²SCAN+rVV10 in our DFT code (PAW, 480 eV, dipole correction) relaxed up to 6 Å on each side of the interface, and the same atoms of each slab alone, for up to three pairs of endings. The values are those of the pair with the highest work of separation less the cost of its two cuts, which is the potential's less what the bare slabs gain in DFT. Band edges are those of the unstrained bulk crystals in HSE06, plus any spin–orbit shift from r²SCAN in VASP, lined up by the atoms' potentials in each slab's middle, and followed to the interface along any field there.", "check_against_measurements": {"summary": "The barriers were compared with published measurements on 249 pairs, whatever face was measured and with a pair's two barriers related by its measured gap, and were 0.45 eV off for electrons and 0.53 for holes (root mean square), with the largest misses on wide gaps. Their differences between two substrates under one metal beat predicting none, though for electrons only narrowly without the gaps of over 5 eV, but those between two metals on one substrate didn't: they were 0.44 eV off against 0.38, though 70% of those measured at 0.2 eV or more had the right sign. The works were compared with those of 62 pairs, mostly from liquid drops on ceramics or glass and then raised by 28% (the median by which the solid metals' calculated surface energies exceed their liquids' measured surface tensions), and were 0.76 J/m² too high on average, most of all on nitrides, SiC and diamond, and their differences were worse than predicting none (1.04 against 0.54 J/m²). The dipole is unchecked. Where two metals' barriers were calculated to differ by 0.65 eV or more, the measured difference was typically a third of that, so a ranking of metals is the calculation's, and may not hold in real contacts. The 25 electron barriers that were calculated at 0.6 eV or less, with 1.5 eV or more for holes, were 0.5 eV too low on average. About a fifth of the library was added after this comparison: most of its magnets, ordered alloys and semimetals, every crystal of over 24 atoms, and those with Pr, Nd or a noble gas. Eleven electron barriers with those metals, seven of them Cr's, were then 0.77 eV off, or 0.43 without Cr on BN, which was 2.2 eV too low. Three more were stopped unfinished.", "properties": {"electron barrier": {"bar": "missed, with an error in a change of substrate of 0.63 eV, against a bar of 0.40 and 1.31 for predicting no change", "least_change_taken_as_resolved": "0.65 eV"}, "hole barrier": {"bar": "missed, with an error in a change of substrate of 0.80 eV, against a bar of 0.40 and 1.71 for predicting no change", "least_change_taken_as_resolved": "0.8 eV"}}, "failed": {"a barrier's change between two metals on one substrate": "an error of 0.44 eV, against a bar of 0.40 and 0.38 for predicting no change", "work of separation": "an error in a change of 1.04 J/m², against a bar of 0.45 and 0.54 for predicting no change"}}, "known_limit": "Against measurements of liquid metals on crystals with a gap, this method's works of separation did worse than predicting no change. They are those of ideal, clean faces, and can be many times the measured ones, above all on diamond, SiC and nitrides. Our DFT code often warns that a k-mesh, which is shifted off Γ, lacks the crystal's symmetry. For 107 bulk crystals with that warning, the HSE06 gaps were within 0.1 eV of VASP's. Its effect on the slabs is untested.", "warnings": ["Nothing tests how far the two crystals would react in time, or whether this interface could be grown. Other faces, endings or oxygen contents can give very different values."], "caution": "Some of these results are doubtful; see the notes after them.", "substrate": {"formula": "ZnSiAs2", "space_group": "I-42d", "lattice_lengths_A": [5.592, 5.592, 10.902], "face": "(110)", "cells_in_the_ending": 1, "outer_planes_before_relaxing": "ZnSiAs₂, ZnSiAs₂ at 2.0 Å", "on_the_relaxed_bare_face": "each element's outermost atom lies at a depth of 0.0 Å for As, 0.8 Å for Zn and 0.9 Å for Si", "hse06_gap_eV": 1.69, "r2scan_rvv10_gap_without_spin_orbit_coupling_eV": 1.37, "spin_orbit_coupling_included": true, "bare_ionisation_energy_eV": 5.37, "bare_electron_affinity_eV": 3.67}, "film": {"formula": "SiTe2", "space_group": "P-3m1", "lattice_lengths_A": [3.786, 3.786, 6.783], "face": "(10-10)", "cells_in_the_ending": 1, "outer_planes_before_relaxing": "Te, Si at 1.1 Å, Te at 2.2 Å", "on_the_relaxed_bare_face": "each element's outermost atom lies at a depth of 0.0 Å for Te and 1.3 Å for Si", "note": "The lattice lengths are the unstrained crystal's, and the bare levels the strained film's.", "bare_work_function_eV": 4.72}, "fit": "5 cells of SiTe₂(10-10) on 3 of ZnSiAs₂(110), with [0001] along [1-11], in 129.3 Å² and 204 atoms; the film is strained by +2.0% and −1.3% in the plane and −0.7% along its normal", "values": {"electron_barrier_eV": 1.26, "hole_barrier_eV": 0.43, "work_of_separation_J_per_m2": 0.53, "shortest_distance_across_A": 2.36, "interface_dipole_eV": -0.21}, "standard_errors": {}, "definitions": {"electron_barrier_eV": "The substrate's conduction edge less the Fermi level.", "hole_barrier_eV": "The Fermi level less the substrate's valence edge.", "work_of_separation_J_per_m2": "The energy to part the interface into two relaxed slabs, with the film still strained.", "shortest_distance_across_A": "The shortest distance between an atom of the substrate and one of the film.", "interface_dipole_eV": "How far joining raises the film's levels against the substrate's, from where a common vacuum level puts them."}, "search": ["the learned potential PET-MAD, with D3's dispersion, relaxed 32 placings, and has a work of separation of 0.61 J/m² for this one", "ZnSiAs₂ ends, before relaxing and in one cell of its face, in ZnSiAs₂, ZnSiAs₂ at 2.0 Å", "SiTe₂ ends, before relaxing and in one cell of its face, in Te, Si at 1.1 Å, Te at 2.2 Å"], "other_endings": [], "bonding": "shortest distance across 2.36 Å (Si–As, the film's atom first); contacts within 1.17 times their covalent radii and 0.7 Å of both atoms' shortest: Si–As 0.8 per nm² at 2.36 Å, Te–Si 1.5 per nm² at 2.54–2.56 Å, Te–As 0.8 per nm² at 2.62 Å, Te–Zn 0.8 per nm² at 2.78 Å", "structure": {"cell_A": [[6.734, 0.0, 0.0], [0.462, 19.204, 0.0], [0.0, 0.0, 50.4]], "symbols": "As Zn Si As As Zn Si As As Zn Si As As Zn Si As As Zn Si As As Zn Si As As Zn Si As As Zn Si As As Zn Si As As Zn Si As As Zn Si As As Zn Si As As Zn Si As As Zn Si As As Zn Si As As Zn Si As As Zn Si As As Zn Si As As Zn Si As As Zn Si As As Zn Si As As Zn Si As As Zn Si As As Zn Si As As Zn Si As As Zn Si As As Zn Si As As Zn Si As As Zn Si As As Zn Si As As Zn Si As As Zn Si As As Zn Si As As Zn Si As As Zn Si As As Zn Si As Te Si Te Te Si Te Te Si Te Te Si Te Te Si Te Te Si Te Te Si Te Te Si Te Te Si Te Te Si Te Te Si Te Te Si Te Te Si Te Te Si Te Te Si Te Te Si Te Te Si Te Te Si Te Te Si Te Te Si Te", "substrate_atoms": 144, "positions_from_the_learned_potential_A": [[1.37, 3.94, 6.83], [6.03, 3.01, 7.63], [4.12, 18.83, 7.65], [5.73, 0.6, 7.13], [2.27, 0.79, 9.12], [2.26, 3.27, 9.07], [0.5, 19.19, 9.16], [4.59, 4.02, 9.27], [5.69, 0.82, 11.12], [3.38, 0.01, 11.18], [5.69, 3.18, 11.18], [1.19, 3.96, 11.2], [4.56, 3.96, 13.09], [6.73, 0.0, 13.14], [2.32, 3.2, 13.14], [2.29, 0.84, 13.19], [1.25, 4.04, 15.07], [5.69, 3.2, 15.12], [3.37, 0.0, 15.12], [5.6, 0.76, 15.17], [2.23, 0.76, 17.05], [2.32, 3.2, 17.1], [6.73, 0.0, 17.1], [4.61, 4.04, 17.15], [5.66, 0.84, 19.02], [3.37, 0.0, 19.07], [5.69, 3.2, 19.07], [1.19, 3.96, 19.12], [4.56, 3.96, 21.0], [6.73, 0.0, 21.05], [2.32, 3.2, 21.05], [2.29, 0.84, 21.1], [1.25, 4.04, 22.98], [5.69, 3.2, 23.03], [3.37, 0.0, 23.03], [5.6, 0.76, 23.08], [2.22, 0.78, 24.93], [2.35, 3.23, 25.0], [7.19, 19.2, 25.0], [4.65, 4.04, 25.04], [5.64, 0.87, 26.91], [3.8, 19.2, 26.94], [5.75, 3.25, 26.99], [1.24, 4.06, 27.01], [4.78, 3.9, 28.99], [0.47, 19.07, 28.83], [2.54, 3.2, 28.78], [2.25, 0.89, 28.91], [6.01, 10.34, 6.83], [3.94, 9.41, 7.63], [1.56, 6.02, 7.65], [3.63, 7.0, 7.13], [0.18, 7.2, 9.12], [6.91, 9.67, 9.07], [4.68, 6.39, 9.16], [2.5, 10.42, 9.27], [3.59, 7.22, 11.12], [1.29, 6.41, 11.18], [3.59, 9.58, 11.18], [5.83, 10.36, 11.2], [2.47, 10.36, 13.09], [4.64, 6.4, 13.14], [6.96, 9.6, 13.14], [0.2, 7.24, 13.19], [5.89, 10.44, 15.07], [3.6, 9.6, 15.12], [1.28, 6.4, 15.12], [3.51, 7.16, 15.17], [6.88, 7.16, 17.05], [6.96, 9.6, 17.1], [4.64, 6.4, 17.1], [2.52, 10.44, 17.15], [3.57, 7.24, 19.02], [1.28, 6.4, 19.07], [3.6, 9.6, 19.07], [5.83, 10.36, 19.12], [2.47, 10.36, 21.0], [4.64, 6.4, 21.05], [6.96, 9.6, 21.05], [0.2, 7.24, 21.1], [5.89, 10.44, 22.98], [3.6, 9.6, 23.03], [1.28, 6.4, 23.03], [3.51, 7.16, 23.08], [6.88, 7.17, 24.95], [0.25, 9.59, 24.98], [4.64, 6.4, 24.99], [2.54, 10.44, 25.06], [3.54, 7.22, 26.9], [1.2, 6.51, 27.06], [3.61, 9.57, 27.0], [5.86, 10.3, 27.03], [2.58, 10.19, 29.06], [4.84, 6.36, 28.75], [0.35, 9.36, 28.81], [0.33, 7.14, 29.25], [3.92, 16.74, 6.83], [1.85, 15.82, 7.63], [6.21, 12.43, 7.65], [1.54, 13.4, 7.13], [4.82, 13.6, 9.12], [4.82, 16.07, 9.07], [2.59, 12.79, 9.16], [0.41, 16.83, 9.27], [1.5, 13.62, 11.12], [5.94, 12.81, 11.18], [1.5, 15.99, 11.18], [3.74, 16.76, 11.2], [7.11, 16.76, 13.09], [2.55, 12.8, 13.14], [4.87, 16.0, 13.14], [4.85, 13.64, 13.19], [3.8, 16.84, 15.07], [1.51, 16.0, 15.12], [5.92, 12.8, 15.12], [1.42, 13.56, 15.17], [4.79, 13.56, 17.05], [4.87, 16.0, 17.1], [2.55, 12.8, 17.1], [0.43, 16.84, 17.15], [1.48, 13.64, 19.02], [5.92, 12.8, 19.07], [1.51, 16.0, 19.07], [3.74, 16.76, 19.12], [7.11, 16.76, 21.0], [2.55, 12.8, 21.05], [4.87, 16.0, 21.05], [4.85, 13.64, 21.1], [3.8, 16.84, 22.98], [1.51, 16.0, 23.03], [5.92, 12.8, 23.03], [1.42, 13.56, 23.08], [4.8, 13.56, 24.98], [4.85, 16.0, 25.0], [2.55, 12.8, 25.0], [0.41, 16.83, 25.06], [1.44, 13.66, 26.91], [5.98, 12.69, 26.94], [1.41, 16.05, 27.06], [3.68, 16.76, 27.0], [7.1, 16.64, 29.13], [2.74, 12.56, 28.59], [4.84, 15.92, 28.88], [4.91, 13.57, 28.95], [5.71, 4.6, 43.57], [5.06, 6.54, 42.07], [2.89, 9.74, 41.15], [6.15, 7.15, 39.86], [4.29, 5.48, 38.86], [2.78, 7.38, 37.79], [5.96, 5.33, 36.69], [4.42, 7.36, 35.79], [3.09, 9.34, 34.24], [6.43, 7.28, 33.4], [4.51, 5.74, 32.76], [3.37, 7.2, 30.98], [5.8, 8.44, 43.57], [5.15, 10.38, 42.07], [2.98, 13.58, 41.15], [6.25, 10.99, 39.86], [4.38, 9.32, 38.86], [2.87, 11.22, 37.79], [6.06, 9.17, 36.69], [4.44, 11.21, 35.78], [2.88, 13.16, 34.64], [6.33, 10.62, 31.25], [4.75, 8.86, 32.35], [2.83, 12.3, 31.98], [5.89, 12.28, 43.57], [5.24, 14.22, 42.07], [3.08, 17.42, 41.15], [6.34, 14.84, 39.86], [4.47, 13.16, 38.86], [2.96, 15.06, 37.79], [6.15, 13.01, 36.69], [4.57, 15.02, 35.8], [3.11, 16.84, 34.47], [6.43, 14.53, 32.81], [5.14, 12.99, 31.23], [3.31, 16.34, 30.85], [5.99, 16.12, 43.57], [5.33, 18.06, 42.07], [2.71, 2.06, 41.15], [6.43, 18.68, 39.86], [4.57, 17.0, 38.86], [3.05, 18.9, 37.79], [6.24, 16.85, 36.69], [4.73, 18.84, 35.58], [2.46, 1.58, 34.46], [6.42, 18.57, 33.29], [4.94, 16.62, 32.72], [4.13, 0.47, 30.72], [5.62, 0.76, 43.57], [4.96, 2.7, 42.07], [2.8, 5.9, 41.15], [6.06, 3.31, 39.86], [4.2, 1.64, 38.86], [2.68, 3.53, 37.79], [5.87, 1.49, 36.69], [4.26, 3.48, 35.68], [2.75, 5.54, 34.56], [5.59, 3.45, 33.0], [3.42, 2.35, 32.25], [1.82, 3.95, 31.11]], "relaxed_positions_A": [[1.37, 3.94, 6.83], [6.03, 3.01, 7.63], [4.12, 18.83, 7.65], [5.73, 0.6, 7.13], [2.27, 0.79, 9.12], [2.26, 3.27, 9.07], [0.5, 19.19, 9.16], [4.59, 4.02, 9.27], [5.69, 0.82, 11.12], [3.38, 0.01, 11.18], [5.69, 3.18, 11.18], [1.19, 3.96, 11.2], [4.56, 3.96, 13.09], [6.73, 0.0, 13.14], [2.32, 3.2, 13.14], [2.29, 0.84, 13.19], [1.25, 4.04, 15.07], [5.69, 3.2, 15.12], [3.37, 0.0, 15.12], [5.6, 0.76, 15.17], [2.23, 0.76, 17.05], [2.32, 3.2, 17.1], [6.73, 0.0, 17.1], [4.61, 4.04, 17.15], [5.66, 0.84, 19.02], [3.37, 0.0, 19.07], [5.69, 3.2, 19.07], [1.19, 3.96, 19.12], [4.56, 3.96, 21.0], [6.73, 0.0, 21.05], [2.32, 3.2, 21.05], [2.29, 0.84, 21.1], [1.25, 4.04, 22.98], [5.69, 3.2, 23.03], [3.37, 0.0, 23.03], [5.6, 0.76, 23.08], [2.22, 0.77, 24.94], [2.36, 3.22, 25.0], [7.18, 19.18, 25.0], [4.66, 4.03, 25.05], [5.65, 0.86, 26.91], [3.8, 19.21, 26.97], [5.76, 3.24, 26.99], [1.24, 4.07, 26.99], [4.78, 3.88, 28.99], [0.45, 19.05, 28.83], [2.54, 3.23, 28.76], [2.21, 0.91, 28.94], [6.01, 10.34, 6.83], [3.94, 9.41, 7.63], [1.56, 6.02, 7.65], [3.63, 7.0, 7.13], [0.18, 7.2, 9.12], [6.91, 9.67, 9.07], [4.68, 6.39, 9.16], [2.5, 10.42, 9.27], [3.59, 7.22, 11.12], [1.29, 6.41, 11.18], [3.59, 9.58, 11.18], [5.83, 10.36, 11.2], [2.47, 10.36, 13.09], [4.64, 6.4, 13.14], [6.96, 9.6, 13.14], [0.2, 7.24, 13.19], [5.89, 10.44, 15.07], [3.6, 9.6, 15.12], [1.28, 6.4, 15.12], [3.51, 7.16, 15.17], [6.88, 7.16, 17.05], [6.96, 9.6, 17.1], [4.64, 6.4, 17.1], [2.52, 10.44, 17.15], [3.57, 7.24, 19.02], [1.28, 6.4, 19.07], [3.6, 9.6, 19.07], [5.83, 10.36, 19.12], [2.47, 10.36, 21.0], [4.64, 6.4, 21.05], [6.96, 9.6, 21.05], [0.2, 7.24, 21.1], [5.89, 10.44, 22.98], [3.6, 9.6, 23.03], [1.28, 6.4, 23.03], [3.51, 7.16, 23.08], [6.87, 7.16, 24.95], [0.26, 9.58, 24.97], [4.64, 6.39, 24.99], [2.54, 10.44, 25.07], [3.54, 7.21, 26.9], [1.19, 6.52, 27.07], [3.61, 9.55, 26.99], [5.86, 10.29, 27.03], [2.58, 10.13, 29.05], [4.86, 6.34, 28.74], [0.37, 9.31, 28.77], [0.33, 7.11, 29.28], [3.92, 16.74, 6.83], [1.85, 15.82, 7.63], [6.21, 12.43, 7.65], [1.54, 13.4, 7.13], [4.82, 13.6, 9.12], [4.82, 16.07, 9.07], [2.59, 12.79, 9.16], [0.41, 16.83, 9.27], [1.5, 13.62, 11.12], [5.94, 12.81, 11.18], [1.5, 15.99, 11.18], [3.74, 16.76, 11.2], [7.11, 16.76, 13.09], [2.55, 12.8, 13.14], [4.87, 16.0, 13.14], [4.85, 13.64, 13.19], [3.8, 16.84, 15.07], [1.51, 16.0, 15.12], [5.92, 12.8, 15.12], [1.42, 13.56, 15.17], [4.79, 13.56, 17.05], [4.87, 16.0, 17.1], [2.55, 12.8, 17.1], [0.43, 16.84, 17.15], [1.48, 13.64, 19.02], [5.92, 12.8, 19.07], [1.51, 16.0, 19.07], [3.74, 16.76, 19.12], [7.11, 16.76, 21.0], [2.55, 12.8, 21.05], [4.87, 16.0, 21.05], [4.85, 13.64, 21.1], [3.8, 16.84, 22.98], [1.51, 16.0, 23.03], [5.92, 12.8, 23.03], [1.42, 13.56, 23.08], [4.79, 13.55, 24.97], [4.85, 16.0, 25.01], [2.55, 12.8, 25.0], [0.41, 16.82, 25.07], [1.45, 13.65, 26.93], [5.98, 12.68, 26.93], [1.42, 16.04, 27.07], [3.68, 16.76, 27.02], [7.08, 16.62, 29.15], [2.73, 12.52, 28.62], [4.83, 15.9, 28.88], [4.89, 13.55, 28.94], [5.74, 4.61, 43.64], [5.09, 6.55, 42.14], [2.92, 9.74, 41.22], [6.19, 7.16, 39.93], [4.32, 5.49, 38.93], [2.81, 7.38, 37.86], [6.0, 5.34, 36.76], [4.45, 7.37, 35.84], [3.11, 9.33, 34.22], [6.49, 7.34, 33.35], [4.59, 5.76, 32.77], [3.38, 7.14, 30.95], [5.83, 8.45, 43.64], [5.18, 10.39, 42.14], [3.02, 13.58, 41.22], [6.28, 11.0, 39.93], [4.41, 9.33, 38.93], [2.9, 11.22, 37.86], [6.09, 9.18, 36.76], [4.47, 11.25, 35.77], [2.9, 13.24, 34.63], [6.34, 10.66, 31.28], [4.75, 8.88, 32.31], [2.79, 12.31, 31.95], [5.93, 12.29, 43.64], [5.27, 14.23, 42.14], [3.11, 17.43, 41.22], [6.37, 14.84, 39.93], [4.51, 13.17, 38.93], [2.99, 15.06, 37.86], [6.18, 13.02, 36.76], [4.63, 15.02, 35.86], [3.12, 16.87, 34.52], [6.37, 14.47, 32.87], [5.1, 12.97, 31.21], [3.31, 16.36, 30.86], [6.02, 16.13, 43.64], [5.37, 18.07, 42.14], [2.74, 2.06, 41.22], [6.46, 18.68, 39.93], [4.6, 17.01, 38.93], [3.08, 18.9, 37.86], [6.27, 16.86, 36.76], [4.78, 18.83, 35.63], [2.52, 1.65, 34.53], [6.42, 18.55, 33.32], [4.93, 16.58, 32.76], [4.06, 0.48, 30.75], [5.65, 0.77, 43.64], [5.0, 2.71, 42.14], [2.83, 5.9, 41.22], [6.09, 3.32, 39.93], [4.23, 1.65, 38.93], [2.71, 3.54, 37.86], [5.9, 1.49, 36.76], [4.29, 3.49, 35.74], [2.81, 5.58, 34.59], [5.63, 3.46, 32.96], [3.42, 2.4, 32.27], [1.86, 4.03, 31.1]], "largest_force_eV_per_A": 0.023}, "notes_on_the_results": {"warnings": ["The joined cell has rearranged, moving an atom of Te in SiTe₂ by 2.3 Å, and another search could end elsewhere.", "The crystals have begun to react or mix, and the values include that. These atoms have lost at least half of their shortest bonds to their own crystal, and are bonded to the other: 2 Te of SiTe₂ (from Si to Si) and 1 Te of SiTe₂ (from Si to As).", "Alone, the slab of SiTe₂ has rearranged, moving an atom of Te by 3.1 Å. Its bare levels are that slab's, and the work is measured against it.", "In the joined cell, through much of the slab of SiTe₂, some distances between neighbours have changed by about 0.3 Å beyond any strain, so it may no longer have the structure that is named."]}, "run_times": ["structure search with the learned potential PET-MAD and D3 (204 atoms): 530 s on 16 vCPUs (AMD EPYC).", "r²SCAN+rVV10 potentials and edges of a bulk crystal in our DFT code (8 atoms): 8 s on 16 vCPUs (AMD EPYC).", "HSE06 band edges of a bulk crystal in our DFT code (8 atoms): 18 s on 16 vCPUs (Intel Xeon).", "r²SCAN+rVV10 relaxation of a slab in our DFT code, 3 runs (60 to 204 atoms): 485 to 1,655 s each on 16 vCPUs (Intel Xeon).", "r²SCAN+rVV10 single point of a slab in our DFT code (204 atoms): 469 s on 60 vCPUs (Intel Xeon).", "r²SCAN+rVV10 single point of a slab in our DFT code, 2 runs (60 to 144 atoms): 64 to 365 s each on 16 vCPUs (Intel Xeon)."]}